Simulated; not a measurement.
{"formula": "BaCoCm2S5", "space_group": "I4/mcm", "property": "magnetic ground state among collinear orders", "method": {"name": "r²SCAN", "program": "dft", "known_error": "On compounds of Ce, Yb and the actinides in our tests, it told rightly whether a magnet has a net moment or is an antiferromagnet in 29 of 41, and gave moments to 30 of 43 that have no magnetic order."}, "notes": ["The moments are spins alone, and a site's is that within a sphere whose radius is about 0.4 of its atom's shortest bond.", "A label such as S2 counts that element's sites, in the structure's order.", "The values with spin–orbit coupling rest on a further run, with no atom moved and the spins started along c. All the others leave it out.", "Nearly all the compounds of Cm from which the hull is built are copies of like elements' compounds, so a missing competing phase is likelier than usual."], "caution": "Some of these results are doubtful; see the notes after them.", "structure": {"cell": {"a": 7.77, "c": 13.503}, "sites": [["Ba", "4a", 0, 0, 0.25], ["Co", "4b", 0, 0.5, 0.25], ["Cm", "8h", 0.1626, 0.6626, 0], ["S", "4c", 0, 0, 0], ["S", "16l", 0.1472, 0.6472, 0.3659]], "relaxed_in": "r²SCAN", "starting_structure": "a guess, made by putting other elements into another crystal's structure, with its cell estimated from like compounds, by learned potentials and a fit to DFT's volumes"}, "values": {"magnetic_order": "antiferromagnetic", "kind_of_order_is_decided_in_this_method": true, "net_moment_μB_per_formula_unit": 0.0, "site_moments_μB": {"Co": [2.26, -2.26], "Cm": [6.7, -6.7], "S2": [0.06, -0.06]}, "with_spin_orbit": {"sizes_of_spin_moments_μB": {"Co": 2.26, "Cm": 6.53}}, "without_it_on_the_same_k_points": {"sizes_of_spin_moments_μB": {"Co": 2.26, "Cm": 6.7}}, "list_of_orders": [{"order": "the ground state's order (spins opposed in none of the Cm–Cm pairs at 3.59 Å, all of the Cm–Co pairs at 3.84 Å, all of the Cm–Cm pairs at 4.12 Å, none of the Cm–Co pairs at 5.02 Å and none of the Cm–Cm pairs at 5.82 Å)", "energy_meV_per_magnetic_atom": -29}, {"order": "spins opposed in none of the Cm–Cm pairs at 3.59 Å, all of the Cm–Co pairs at 3.84 Å, half of the Cm–Cm pairs at 4.12 Å, half of the Cm–Co pairs at 5.02 Å and all of the Cm–Cm pairs at 5.82 Å", "energy_meV_per_magnetic_atom": -26}, {"order": "Cm opposed to Co (spins opposed in none of the Cm–Cm pairs at 3.59 Å, all of the Cm–Co pairs at 3.84 Å, none of the Cm–Cm pairs at 4.12 Å, all of the Cm–Co pairs at 5.02 Å and none of the Cm–Cm pairs at 5.82 Å)", "energy_meV_per_magnetic_atom": -23}, {"order": "spins opposed in none of the Cm–Cm pairs at 3.59 Å, half of the Cm–Co pairs at 3.84 Å, half of the Cm–Cm pairs at 4.12 Å, all of the Cm–Co pairs at 5.02 Å and all of the Cm–Cm pairs at 5.82 Å", "energy_meV_per_magnetic_atom": -18.1}, {"order": "parallel spins", "energy_meV_per_magnetic_atom": 0}]}, "ground_state": {"method": "r²SCAN", "program": "dft", "energy_above_hull_meV_per_atom": 20}, "notes_on_the_results": {"notes": ["By their coarse meshes of k-points, the list's energies can be several meV off.", "Spins are parallel out to 3.57 Å, and opposed in all of the Cm–Co pairs at 3.82 Å and in all of the Cm–Cm pairs at 4.12 Å. The spins form alternating (100) layers, 1.4 Å apart. The pairs that S bridges at over 140° are Cm–S–Co at 5.01 Å (177°), all parallel; and Cm–S–Cm at 5.82 Å (180°), all parallel.", "This is the lowest state found from 16 collinear starts. The list's distances and energies, per Co or Cm atom, are from rougher runs with fewer k-points, on the structure relaxed from parallel spins. With the two compared states relaxed and with the full k-points, this state lies 30 meV per Co or Cm atom below parallel spins. The list leaves out further states, from −22 up.", "The ground state's band edges weren't searched for again with spin–orbit coupling, so its gap with that may be too wide.", "Without a U, the gap in r²SCAN of a compound with moments on an open d shell can be several times too narrow."]}}